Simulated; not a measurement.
{"material": "amorphous Si₇₅Al₂₅ oxynitride with 25% N", "family": "silicate, aluminate and oxynitride glasses", "design": {"Al": 25, "Mg": 0, "Sr": 0, "La": 0, "Y": 0, "Sc": 0, "Ta": 0, "Ti": 0, "nitrogen": 25}, "nominal_atomic_percent": {"Si": 28.12, "Al": 9.38, "O": 46.88, "N": 15.62}, "method": "One small cell of this glass, which a learned potential quenched from the melt. r²SCAN in the DFT code relaxed the atoms without spin, in a cell whose volume the potential had set, and HSE06 was run on the result. A gap lies between a cell's highest filled and lowest empty levels at Γ, so tail and defect states count. The formation energy is from the elements' crystals and O₂ and N₂ molecules, with no correction. The quench is many orders of magnitude faster than any real melt's, and the glass has no hydrogen or pores, so a deposited film may be denser or lighter. This composition may crystallise, unmix or lose nitrogen when it is really melted.", "check_against_measurements": "None of these values has been checked against measurements.", "atoms_in_the_cell": {"Al": 8, "N": 12, "O": 38, "Si": 22}, "shows_crystalline_order": false, "formation_energy_ev_per_atom": -2.411, "r2scan_gap_ev": 3.622, "hse06_gap_ev": 4.59, "relaxation": {"converged": true, "steps": 9, "energy_change_ev": -0.128, "largest_force_left_ev_per_angstrom": 0.039}, "structure_from_the_learned_potential": {"cubic_cell_side_angstrom": 10.092, "positions_angstrom": {"Al": [[5.241, 1.735, 8.27], [9.059, 8.615, 9.601], [0.934, 9.149, 6.847], [0.243, 2.032, 6.282], [0.018, 1.788, 3.09], [6.174, 3.976, 6.318], [1.173, 0.728, 0.59], [3.253, 0.995, 3.012]], "N": [[9.485, 0.148, 3.497], [9.033, 0.853, 6.295], [6.493, 3.417, 0.819], [1.316, 4.783, 8.754], [7.791, 8.408, 2.084], [7.772, 5.61, 1.978], [4.458, 2.399, 2.529], [7.253, 8.893, 9.531], [3.184, 1.906, 4.65], [6.422, 0.46, 7.593], [2.438, 8.259, 7.456], [8.457, 6.854, 4.477]], "O": [[6.853, 5.612, 9.488], [2.287, 9.696, 9.978], [2.816, 4.591, 3.965], [5.768, 3.561, 8.141], [8.842, 2.831, 2.438], [6.917, 2.484, 5.907], [1.589, 1.233, 2.263], [0.215, 5.108, 3.653], [5.245, 8.298, 1.173], [4.176, 4.973, 9.766], [1.536, 6.898, 4.663], [5.155, 8.124, 7.63], [9.817, 3.338, 7.272], [7.014, 5.457, 6.37], [9.54, 6.026, 6.901], [3.509, 6.886, 2.864], [7.271, 9.87, 5.069], [3.899, 9.477, 3.024], [2.391, 7.036, 9.898], [0.16, 7.723, 2.668], [0.63, 2.271, 10.064], [0.58, 2.71, 4.556], [7.692, 7.94, 7.088], [9.976, 8.629, 5.572], [3.915, 6.922, 5.554], [3.852, 9.624, 5.785], [9.811, 9.681, 0.849], [9.244, 6.936, 9.95], [4.733, 1.757, 9.929], [0.364, 8.817, 8.542], [1.776, 4.585, 0.991], [5.056, 4.039, 4.965], [6.418, 0.639, 1.459], [3.827, 1.781, 7.297], [1.559, 0.762, 6.477], [5.878, 7.354, 3.477], [9.093, 4.347, 0.309], [1.506, 4.622, 6.056]], "Si": [[6.635, 9.161, 0.998], [5.738, 4.397, 9.604], [8.94, 9.794, 5.041], [3.196, 1.007, 6.066], [6.587, 8.87, 7.95], [8.186, 5.884, 0.308], [7.419, 6.989, 3.059], [9.349, 9.043, 2.33], [3.88, 8.205, 6.616], [7.318, 0.985, 6.26], [4.109, 3.179, 4.024], [3.028, 6.372, 4.31], [0.046, 6.743, 3.965], [8.12, 6.593, 6.214], [1.245, 4.229, 4.521], [0.646, 3.871, 10.077], [5.513, 2.017, 1.228], [4.617, 8.087, 2.667], [2.561, 5.413, 9.838], [2.01, 8.394, 9.071], [7.944, 3.884, 1.657], [0.438, 4.783, 7.295]]}}, "structure_relaxed_by_dft": {"cubic_cell_side_angstrom": 10.092, "positions_angstrom": {"Al": [[5.233, 1.714, 8.276], [9.041, 8.617, 9.584], [0.887, 9.151, 6.806], [0.235, 2.008, 6.294], [0.029, 1.824, 3.09], [6.211, 3.928, 6.326], [1.181, 0.731, 0.565], [3.251, 0.969, 3.004]], "N": [[9.469, 0.189, 3.475], [9.093, 0.732, 6.346], [6.477, 3.415, 0.827], [1.265, 4.8, 8.758], [7.805, 8.413, 2.063], [7.756, 5.625, 1.985], [4.466, 2.363, 2.522], [7.24, 8.895, 9.527], [3.194, 1.86, 4.641], [6.395, 0.436, 7.569], [2.407, 8.236, 7.416], [8.405, 6.899, 4.51]], "O": [[6.833, 5.621, 9.496], [2.279, 9.695, 9.931], [2.814, 4.622, 3.991], [5.781, 3.537, 8.157], [8.839, 2.857, 2.437], [7.025, 2.465, 5.927], [1.586, 1.255, 2.236], [0.19, 5.245, 3.809], [5.249, 8.302, 1.169], [4.15, 4.954, 9.75], [1.629, 6.97, 4.694], [5.132, 8.103, 7.658], [9.789, 3.345, 7.24], [6.97, 5.454, 6.393], [9.514, 6.02, 6.866], [3.552, 6.851, 2.849], [7.286, 9.871, 5.058], [3.878, 9.449, 3.02], [2.381, 7.029, 9.876], [0.163, 7.773, 2.738], [0.604, 2.273, 10.043], [0.59, 2.762, 4.557], [7.685, 7.943, 7.093], [10.014, 8.559, 5.429], [3.988, 6.91, 5.539], [3.884, 9.616, 5.812], [9.821, 9.676, 0.832], [9.237, 6.935, 9.936], [4.724, 1.72, 9.935], [0.337, 8.812, 8.51], [1.767, 4.556, 0.97], [5.089, 3.97, 4.963], [6.424, 0.638, 1.468], [3.839, 1.8, 7.281], [1.576, 0.75, 6.467], [5.89, 7.386, 3.49], [9.062, 4.36, 0.308], [1.546, 4.643, 6.101]], "Si": [[6.632, 9.165, 0.998], [5.73, 4.394, 9.604], [8.933, 9.779, 4.998], [3.214, 0.993, 6.072], [6.565, 8.855, 7.952], [8.164, 5.906, 0.317], [7.422, 7.013, 3.069], [9.355, 9.067, 2.316], [3.884, 8.184, 6.61], [7.349, 0.946, 6.282], [4.144, 3.114, 4.026], [3.07, 6.369, 4.309], [0.065, 6.926, 4.136], [8.068, 6.584, 6.219], [1.238, 4.3, 4.561], [0.617, 3.873, 10.064], [5.514, 2.0, 1.222], [4.628, 8.076, 2.659], [2.539, 5.403, 9.831], [1.986, 8.382, 9.033], [7.937, 3.9, 1.651], [0.424, 4.786, 7.278]]}}, "run_times": ["a learned potential's quench at 7 K/ps in LAMMPS, 4 melts to a run, 4 runs (400 atoms): 4,167 to 4,818 s each on 4 vCPUs (AMD EPYC).", "a learned potential's quench of 6 small cells in LAMMPS (80 atoms): 400 s on 4 vCPUs (AMD EPYC).", "r²SCAN relaxation, 6 runs (80 atoms): 21 to 39 s each on 16 vCPUs (Intel Xeon).", "r²SCAN single point, 6 runs (80 atoms): 6 to 17 s each on 16 vCPUs (AMD EPYC, Intel Xeon).", "HSE06 single point, 6 runs (80 atoms): 17 to 21 s each on 16 vCPUs (Intel Xeon)."]}